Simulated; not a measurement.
{"property": "wetting of a surface by a metal: the energies of its first pseudomorphic layers", "metal": "Rh", "substrate": "Pt(110)", "series": ["Whole layers on Pt(110), by the metal", "Whole layers of Rh, by the substrate"], "slab": "The slab was cut from the bulk crystal, and its lowest 3 atoms are held. Its cell has 11 atoms.", "method": "Plane-wave PAW DFT, with a dipole correction, a 17×12 k-mesh shifted off Γ and 0.15 eV of Gaussian smearing, from which the energies are extrapolated to none. r²SCAN+rVV10 (cutoff 570 eV) chose the structures. PBEsol (420 eV), rev-vdW-DF2 (420 eV) and RPBE (420 eV) relaxed those again wherever they give a value, with no wider search. Each of these has its own lattice constant. In the DFT code each final energy had a search for lower electronic states with collinear spins, which doesn't try every magnetic order. There is no spin–orbit, zero-point or thermal term, and no vibrations were calculated. The free atom is in each method's lowest state, which needn't be the real atom's.", "search": "Each layer has one atom in the face's smallest cell. It was relaxed from each deep hollow of the best stack so far. The stacks of two and three were also built whole on the clean slab, with each layer in either of its two deepest places, and relaxed. Each method then relaxed the best again from a shifted start with no symmetry, while the other places may be saddles. The buried layer began as the first, with its atom and the substrate's top one swapped. The face's smallest cell allows nothing with a longer period, such as a slightly denser or looser layer, a dislocation, a ripple, or an alloy or antiferromagnetic order within a layer, any of which could lie lower. The clean face is unreconstructed too, which favours wetting where the real one reconstructs.", "definitions": "A layer's energy is the best stack's with it less the best without it, for each atom, over the unstrained bulk metal. If the first is negative, a whole layer is lower than large islands on this bare surface, so the metal wets it in equilibrium. If it's positive, this pseudomorphic layer alone doesn't wet.", "known_errors": "This method missed our own mark against measurements. In r²SCAN+rVV10 the first layer's sign gave the observed growth in 29 of 35 pairs, and wrongly said 'wets' in 1 and 'does not wet' in 5, while guessing that metals alone are wetted gets 29. Most of the latter misses are cobalt's. Real growth needn't be in equilibrium, and no nitride or carbide was among those pairs. On twelve of their own faces, metals' layers, which should be zero, were within 0.04 eV of it (about 1% of their cohesive energies). The smallest cell can hold a layer that isn't stable. ", "doubts": ["Some of these results are doubtful; see the notes after them."], "layers'_energies_over_the_bulk_metal_eV": {"layer 1": {"r²SCAN+rVV10": 0.12, "PBEsol": 0.25, "rev-vdW-DF2": 0.24, "RPBE": 0.21}, "layer 2": {"r²SCAN+rVV10": 0.17, "PBEsol": 0.19, "rev-vdW-DF2": 0.18, "RPBE": 0.17}, "layer 3": {"r²SCAN+rVV10": 0.09, "PBEsol": 0.02, "rev-vdW-DF2": 0.02, "RPBE": 0.03}}, "agreement_on_the_sign": {"layer 1": "all 4 methods agree", "layer 2": "all 4 methods agree", "layer 3": "too close to tell, as a value is within 0.04 eV of zero"}, "first_layer's_change_of_the_surface_energy_J_per_m2": {"r²SCAN+rVV10": 0.17, "PBEsol": 0.36, "rev-vdW-DF2": 0.35, "RPBE": 0.3}, "first_layer's_binding_against_free_atoms_eV": {"r²SCAN+rVV10": 5.67, "PBEsol": 6.43, "rev-vdW-DF2": 5.87, "RPBE": 4.78}, "first_layer_buried_under_the_substrate's_top_layer_over_lying_on_it_eV": {"r²SCAN+rVV10": -0.09, "PBEsol": -0.16, "rev-vdW-DF2": -0.17, "RPBE": -0.14}, "free_atom's_unpaired_electrons": {"r²SCAN+rVV10": 3.0, "PBEsol": 3.0, "rev-vdW-DF2": 3.0, "RPBE": 3.0}, "bulk_metal_cohesive_energy_eV": {"r²SCAN+rVV10": 5.79, "PBEsol": 6.68, "rev-vdW-DF2": 6.11, "RPBE": 4.99}, "in_r²SCAN+rVV10": {"surface_cell_ang": [[2.776, 0.0], [0.0, 3.926]], "bulk_metal": "fcc, with a = 3.788 Å", "principal_strains_of_the_layers_percent": {"against its own fcc (110)": [3.6, 3.6]}, "clean_slab": {"work_function_eV": 5.38}, "with 1 layer": {"neighbours_beneath_from_the_first_layer_up": ["1 Pt at 2.63 Å and 4 Pt at 2.65 Å, and straight above Pt at a depth of 2.63 Å"], "bader_charges_from_the_first_layer_up_e": [0.2], "Hirshfeld_moments_from_the_first_layer_up_muB": [1.45], "top_layer's_d_band_centre_within_-10_to_8_eV_of_the_Fermi_level_eV": -1.87, "work_function_eV": 4.54, "atoms_ang": ["Pt 0.000 0.000 2.000", "Pt 1.388 1.963 3.388", "Pt 0.000 0.000 4.776", "Pt 1.388 1.963 6.177", "Pt 0.000 0.000 7.553", "Pt 1.388 1.963 8.954", "Pt 0.000 0.000 10.327", "Pt 1.387 1.963 11.732", "Pt 0.000 0.000 13.115", "Pt 1.387 1.963 14.495", "Pt -0.001 0.000 16.009", "Rh 1.387 1.963 17.130"]}, "with 2 layers": {"neighbours_beneath_from_the_first_layer_up": ["2 Pt at 2.80 Å, 2 Pt at 2.81 Å and 1 Pt at 2.83 Å, and straight above Pt at a depth of 2.83 Å", "1 Pt at 2.58 Å and 4 Rh at 2.66 Å, and straight above Pt at a depth of 2.58 Å"], "bader_charges_from_the_first_layer_up_e": [0.11, 0.04], "Hirshfeld_moments_from_the_first_layer_up_muB": [0.98, 1.34], "top_layer's_d_band_centre_within_-10_to_8_eV_of_the_Fermi_level_eV": -1.76, "work_function_eV": 4.61, "atoms_ang": ["Pt 0.000 0.000 2.000", "Pt 1.388 1.963 3.388", "Pt 0.000 0.000 4.776", "Pt 1.388 1.963 6.180", "Pt 0.000 0.000 7.553", "Pt 1.388 1.963 8.955", "Pt 0.000 0.000 10.334", "Pt 1.388 1.963 11.729", "Pt 0.001 0.001 13.125", "Pt 1.389 1.964 14.509", "Pt 0.002 0.001 15.891", "Rh 1.392 1.964 17.336", "Rh 2.781 3.926 18.473"]}, "with 3 layers": {"neighbours_beneath_from_the_first_layer_up": ["1 Pt at 2.70 Å and 4 Pt at 2.74 Å, and straight above Pt at a depth of 2.70 Å", "1 Pt at 2.73 Å and 4 Rh at 2.79 Å, and straight above Pt at a depth of 2.73 Å", "1 Rh at 2.52 Å and 4 Rh at 2.65 Å, and straight above Rh at a depth of 2.52 Å"], "bader_charges_from_the_first_layer_up_e": [0.15, 0.02, -0.01], "Hirshfeld_moments_from_the_first_layer_up_muB": [0.61, 0.83, 1.12], "top_layer's_d_band_centre_within_-10_to_8_eV_of_the_Fermi_level_eV": -1.84, "work_function_eV": 4.62, "atoms_ang": ["Pt 0.000 0.000 2.000", "Pt 1.388 1.963 3.388", "Pt 0.000 0.000 4.776", "Pt 1.388 1.963 6.179", "Pt 0.000 0.000 7.557", "Pt 1.388 1.963 8.952", "Pt -0.001 0.000 10.338", "Pt 1.387 1.963 11.730", "Pt -0.001 0.000 13.122", "Pt 1.387 1.963 14.524", "Pt 0.000 0.000 15.908", "Rh 1.387 1.963 17.228", "Rh 2.774 3.926 18.640", "Rh 4.162 5.889 19.745"]}, "with the buried layer": {"top_atoms_ang": ["Pt 0.001 0.000 13.102", "Pt 1.388 1.963 14.476", "Rh 0.000 0.001 15.892", "Pt 1.388 1.963 17.106"]}}, "notes_on_the_results": {"doubts": ["The clean slab is magnetic in r²SCAN+rVV10, which may be an artefact, and the energies there include whatever of that magnetism the metal quenches."]}, "run_times": ["r²SCAN+rVV10 relaxation of a bulk metal in the DFT code, 2 runs (1 atoms): 10 to 12 s each on 8 vCPUs (AMD EPYC).", "r²SCAN+rVV10 relaxation of a clean slab (11 atoms): 303 s on 16 vCPUs (AMD EPYC).", "r²SCAN+rVV10 relaxation of whole layers, with the search for lower states, in the DFT code, 13 runs (12 to 14 atoms): 1,040 to 9,500 s each on 8 vCPUs (AMD EPYC, Intel Xeon).", "r²SCAN+rVV10 relaxation of whole layers from a shifted start, with no symmetry, in the DFT code, 4 runs (12 to 14 atoms): 221 to 301 s each on 8 vCPUs (AMD EPYC).", "PBEsol relaxation of a bulk metal in the DFT code, 2 runs (1 atoms): 7 to 8 s each on 8 vCPUs (AMD EPYC).", "PBEsol relaxation of a clean slab (11 atoms): 15 s on 16 vCPUs (AMD EPYC).", "PBEsol relaxation of whole layers, with the search for lower states, in the DFT code, 4 runs (12 to 14 atoms): 125 to 203 s each on 8 vCPUs (AMD EPYC).", "PBEsol relaxation of whole layers from a shifted start, with no symmetry, in the DFT code, 4 runs (12 to 14 atoms): 49 to 82 s each on 8 vCPUs (AMD EPYC).", "rev-vdW-DF2 relaxation of a bulk metal in the DFT code, 2 runs (1 atoms): 8 to 9 s each on 8 vCPUs (AMD EPYC).", "rev-vdW-DF2 relaxation of a clean slab (11 atoms): 21 s on 16 vCPUs (AMD EPYC).", "rev-vdW-DF2 relaxation of whole layers, with the search for lower states, in the DFT code, 4 runs (12 to 14 atoms): 161 to 219 s each on 8 vCPUs (AMD EPYC).", "rev-vdW-DF2 relaxation of whole layers from a shifted start, with no symmetry, in the DFT code, 4 runs (12 to 14 atoms): 55 to 69 s each on 8 vCPUs (AMD EPYC).", "RPBE relaxation of a bulk metal in the DFT code, 2 runs (1 atoms): 8 s each on 8 vCPUs (AMD EPYC).", "RPBE relaxation of a clean slab (11 atoms): 15 s on 16 vCPUs (AMD EPYC).", "RPBE relaxation of whole layers, with the search for lower states, in the DFT code, 4 runs (12 to 14 atoms): 161 to 317 s each on 8 vCPUs (AMD EPYC).", "RPBE relaxation of whole layers from a shifted start, with no symmetry, in the DFT code, 4 runs (12 to 14 atoms): 58 to 182 s each on 8 vCPUs (AMD EPYC).", "relaxation of a stack of layers in the DFT code, with no result as it ran out of memory, 3 runs: 3,856 to 6,452 s each on 8 vCPUs (AMD EPYC, Intel Xeon).", "r²SCAN+rVV10 relaxation of whole layers, with the search for lower states, in the DFT code, 3 runs (14 atoms): 1,527 to 6,818 s each on 16 vCPUs (Intel Xeon).", "r²SCAN+rVV10 single point of a clean slab, with the search for lower states, in the DFT code (11 atoms): 325 s on 16 vCPUs (AMD EPYC).", "r²SCAN+rVV10 states of a free atom in the DFT code (1 atoms): 56 s on 8 vCPUs (AMD EPYC).", "PBEsol single point of a clean slab, with the search for lower states, in the DFT code (11 atoms): 51 s on 16 vCPUs (AMD EPYC).", "PBEsol states of a free atom in the DFT code (1 atoms): 15 s on 8 vCPUs (AMD EPYC).", "rev-vdW-DF2 single point of a clean slab, with the search for lower states, in the DFT code (11 atoms): 60 s on 16 vCPUs (AMD EPYC).", "rev-vdW-DF2 states of a free atom in the DFT code (1 atoms): 26 s on 8 vCPUs (AMD EPYC).", "RPBE single point of a clean slab, with the search for lower states, in the DFT code (11 atoms): 60 s on 16 vCPUs (AMD EPYC).", "RPBE states of a free atom in the DFT code (1 atoms): 13 s on 8 vCPUs (AMD EPYC)."]}